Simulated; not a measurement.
{"title": "Ordered monolayers of R–PO(OH)₂ (R = undecyl) on bare Cu₂O(111)", "method": "Plane-wave PAW DFT in VASP 6.6.1, at 0 K with no vibrations. rev-vdW-DF2 relaxed the structures, and r²SCAN+rVV10, optB88-vdW and BEEF-vdW are single points on those. The three vdW-DFs use VASP's recommended PAW datasets at 500 eV, and r²SCAN+rVV10 harder ones at 600 eV. The single points have real-space projectors, a dipole correction and on a metal a finer mesh of k-points than the relaxations. Smearing is Gaussian, of 0.15 eV on a metal and otherwise 0.03, and energies are extrapolated to none. At each density, rigid molecules with extended chains were packed from random starts, the learned potential PET-MAD-S with D3 relaxed and varied the best of those, and DFT relaxed the lowest few. The free molecule is the lowest of up to four conformers, with its chain extended. A second search on the potential began from the lowest arrangements of the heads and their protons that it had found with ethyl tails.", "known_errors": "This kind of calculation missed our marks against measured monolayers, each of which was compared at its measured density, or else at the one with the lowest energy per molecule. For 33 layers the change of work function was off by 0.5 to 0.6 eV (69 to 87%, by the functional), mostly too negative, which is about as poor as guessing one value. Only 8 of those were measured from a clean face, and there rev-vdW-DF2 was off by 0.4 eV (56%). The tilts of 22 were off by 23° (109%), mostly too large. The thicknesses of 13 were off by 18%, and the densities of 18 by 19%, both mostly too small. The energies are unchecked. A second, harder search of 55 random layers found a packing over 0.1 eV lower for 3 of them, by up to 0.3 eV (16%). It moved their changes of work function, which depend strongly on the packing, by about 0.14 eV (12%) on average, and by up to 1.6 eV. Finer k-points moved 16 layers' energies by at most 0.02 eV (0.3% on average). The layer is a perfect crystal with at most three molecules in its cell, on a flat face. So small a cell can space the heads unevenly, which overstates a layer's crowding. A real layer has disordered chains, domains and pinholes, and may rebuild the face, as thiolates do on Cu, Ag and Au by binding adatoms. The search started from the stated form of the head, with acidic protons free to move, so another form may be lower. No barrier to forming the layer, or to its falling apart, was calculated. The energies leave out the entropy that a gas loses on binding, and any solvent, so they don't by themselves say which density forms. ", "face": {"name": "bare Cu₂O(111)", "made": "The slab was cut from the bulk crystal, with 4 trilayers, of which the lowest 2 are held. Its back is bare and relaxed. It keeps the lattice constants of r²SCAN+rVV10, and was relaxed again in each layer's own cell.", "reference": "In some cells the clean face takes another form, which in rev-vdW-DF2 lowers its energy by 0.13 eV per nm², and changes its work function by -0.13 eV. The energies and changes of work function all count from that form, whose gain per area and vacuum level are from runs in one such cell.", "caveat": "This is the stoichiometric face, whose singly bonded Cu have sunk sideways, 1.6 Å from their sites, and move easily. A face without them may be more stable, and wasn't tried."}, "molecule": {"formula": "C₁₁H₂₅O₃P", "smiles": "OP(=O)(O)CCCCCCCCCCC", "R": "undecyl"}, "equation": "R–PO(OH)₂ → RPO₃H* + H*", "notation": "* marks what is on the face, and a negative energy is downhill from the clean face and the gas. The H* is on one of the face's anions. A tilt is from the face's normal, and the thickness runs from the clean face's highest atom to each molecule's highest, both other than H, and is averaged over the cell's molecules. The change of work function is that of the vacuum level over the face, against that under the slab. It leaves out band bending.", "layers": [{"molecules_per_nm²": 4.84, "area_per_molecule_Å²": 20.7, "molecules_in_the_cell": 3, "k_points": "2×3", "energy_of_the_equation_per_molecule_eV": {"rev-vdW-DF2": -2.76, "r²SCAN+rVV10": -2.94, "optB88-vdW": -3.27, "BEEF-vdW": -2.18}, "energy_per_area_in_rev-vdW-DF2_eV_per_nm²": -13.3, "change_of_work_function_eV": {"rev-vdW-DF2": -1.05, "r²SCAN+rVV10": -1.05, "optB88-vdW": -1.05, "BEEF-vdW": -0.9}, "tilt_of_each_tail_degrees": [28, 29, 31], "thickness_Å": 15.2, "gauche_bonds_within_the_cell's_tails": 0, "each_molecule's_bonds_to_the_face_Å": ["none", "O–Cu 1.87", "O–Cu 1.88"], "packings_relaxed_with_the_potential": 480, "DFT's_other_packings_above_it_eV_per_molecule": [0.02, 0.15], "notes_on_the_results": {"doubts": ["Not every molecule has a bond to the face, going by distances.", "Protons moved as it relaxed. In each cell the molecules have given 2 to the face, where by the equation they give 3. The values are of the relaxed structure.", "One of the face's Cu has moved by 0.9 Å under the layer, and the values include that change of the face."]}}, {"molecules_per_nm²": 3.23, "area_per_molecule_Å²": 31.0, "molecules_in_the_cell": 1, "k_points": "3×3", "energy_of_the_equation_per_molecule_eV": {"rev-vdW-DF2": -2.93, "r²SCAN+rVV10": -3.09, "optB88-vdW": -3.41, "BEEF-vdW": -2.66}, "energy_per_area_in_rev-vdW-DF2_eV_per_nm²": -9.5, "change_of_work_function_eV": {"rev-vdW-DF2": -0.73, "r²SCAN+rVV10": -0.72, "optB88-vdW": -0.72, "BEEF-vdW": -0.6}, "tilt_of_each_tail_degrees": [52], "thickness_Å": 11.7, "gauche_bonds_within_the_cell's_tails": 0, "each_molecule's_bonds_to_the_face_Å": ["O–Cu 1.85"], "packings_relaxed_with_the_potential": 239, "DFT's_other_packings_above_it_eV_per_molecule": [0.04, 0.3], "notes_on_the_results": {"doubts": ["One of the face's Cu has moved by 1.6 Å under the layer, and the values include that change of the face."]}}], "between_the_densities": {"molecules_per_nm²_with_the_lowest_energy_per_molecule": {"rev-vdW-DF2": 3.23, "r²SCAN+rVV10": 3.23, "optB88-vdW": 3.23, "BEEF-vdW": 3.23}, "one_density_is_within_0.05_eV_of_the_lowest_in_every_method": true, "energy_of_each_added_molecule_eV": {"from 3.23 to 4.84 per nm²": {"rev-vdW-DF2": -2.4, "r²SCAN+rVV10": -2.6, "optB88-vdW": -3.0, "BEEF-vdW": -1.2}}, "note": "An added molecule's energy is a small difference between two layers, which magnifies their errors several times."}, "structure_of_one_layer": {"molecules_per_nm²": 3.23, "cell_Å": [[2.991, -5.181, 0.0], [2.991, 5.181, 0.0], [0.0, 0.0, 42.0]], "atoms_Å": ["O 3.50 1.74 1.00 held", "Cu 0.98 -0.50 2.22 held", "Cu 2.12 2.66 1.72 held", "Cu 1.95 -2.58 1.63 held", "Cu 3.38 0.08 1.69 held", "O 3.50 -1.71 2.11 held", "O 2.84 -4.79 3.47 held", "Cu 3.04 -1.50 3.91 held", "Cu 4.33 1.22 4.16 held", "Cu 1.33 1.23 4.21 held", "Cu 2.77 3.87 4.25 held", "O 2.84 2.11 4.84 held", "O 2.77 -1.35 5.78", "Cu 2.79 2.08 6.67", "Cu 1.29 -0.49 6.54", "Cu 4.26 -0.50 6.54", "Cu 2.78 -3.06 6.56", "O 5.76 0.37 7.25", "O 2.73 2.11 8.51", "Cu 2.69 5.66 9.11", "Cu 4.18 -2.16 8.92", "Cu 4.27 3.01 8.98", "Cu 2.73 0.36 9.10", "O 2.74 -1.35 9.81", "O 5.45 0.53 10.95", "P 6.00 1.35 12.13", "O 5.88 2.86 12.06", "O 7.59 1.03 12.28", "C 5.20 0.73 13.62", "C 5.51 -0.75 13.93", "C 4.76 -1.25 15.16", "C 5.15 -2.67 15.56", "C 4.38 -3.20 16.77", "C 4.74 -4.64 17.14", "C 3.98 -5.16 18.36", "C 4.37 -6.59 18.74", "C 3.61 -7.14 19.95", "C 3.97 -8.59 20.28", "C 3.22 -9.14 21.49", "H 7.80 0.08 12.19", "H 4.12 0.88 13.47", "H 5.51 1.38 14.45", "H 5.25 -1.37 13.06", "H 6.60 -0.87 14.10", "H 4.94 -0.56 16.01", "H 3.67 -1.20 14.95", "H 6.23 -2.70 15.77", "H 4.99 -3.35 14.70", "H 4.57 -2.54 17.64", "H 3.29 -3.13 16.58", "H 5.83 -4.70 17.32", "H 4.54 -5.30 16.27", "H 2.89 -5.12 18.16", "H 4.16 -4.49 19.22", "H 5.46 -6.63 18.95", "H 4.20 -7.26 17.87", "H 3.81 -6.50 20.83", "H 2.52 -7.07 19.76", "H 3.77 -9.22 19.40", "H 5.06 -8.65 20.46", "H 2.13 -9.09 21.34", "H 3.45 -8.56 22.40", "H 3.48 -10.19 21.69", "H 2.82 -1.70 10.83"]}, "run_times": ["rev-vdW-DF2 relaxation of a molecule in VASP, with the learned potential PET-MAD-S choosing the steps, 4 runs (40 atoms): 436 to 760 s each on 32 vCPUs (AMD EPYC).", "single points of a molecule in VASP, in rev-vdW-DF2, optB88-vdW, BEEF-vdW (40 atoms): 299 s on 32 vCPUs (Intel Xeon).", "single points of a molecule in VASP, in r²SCAN+rVV10 (40 atoms): 511 s on 32 vCPUs (AMD EPYC).", "search over packings with the learned potential PET-MAD-S and D3, 10 runs (87 to 168 atoms): 1,292 to 2,269 s each on 32 vCPUs (AMD EPYC, Intel Xeon).", "rev-vdW-DF2 relaxation in VASP, with the learned potential PET-MAD-S choosing the steps, 6 runs (64 to 168 atoms): 608 to 2,513 s each on 32 vCPUs (AMD EPYC, Intel Xeon).", "rev-vdW-DF2 relaxation in VASP, with the learned potential PET-MAD-S choosing the steps, 4 runs (24 to 48 atoms): 1,128 to 2,793 s each on 16 vCPUs (AMD EPYC).", "single points in VASP, in rev-vdW-DF2, optB88-vdW, BEEF-vdW, 2 runs (64 to 168 atoms): 934 to 1,577 s each on 32 vCPUs (AMD EPYC, Intel Xeon).", "single points in VASP, in r²SCAN+rVV10, 4 runs (24 to 168 atoms): 332 to 1,377 s each on 32 vCPUs (AMD EPYC, Intel Xeon).", "single points in VASP, in rev-vdW-DF2, with spin, 2 runs (64 to 168 atoms): 434 to 1,778 s each on 32 vCPUs (AMD EPYC).", "single points in VASP, in rev-vdW-DF2, optB88-vdW, BEEF-vdW, 2 runs (24 to 48 atoms): 1,032 to 1,829 s each on 16 vCPUs (AMD EPYC).", "search over packings with the learned potential PET-MAD-S and D3, 10 runs (37 to 64 atoms): 210 to 451 s each on 16 vCPUs (AMD EPYC, Intel Xeon)."]}